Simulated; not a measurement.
{"formula": "Cs2OsP2", "space_group": "Ibam", "property": "Bader charges", "method": {"name": "r²SCAN+rVV10, with Bader's analysis of the density", "program": "our DFT code", "known_error": "In our tests on over 100 crystals, our DFT code's and VASP's mean charges of an element differed by 0.01 e in the median, and by about 0.3 e at most, in perchlorates, where our DFT code's match a calculation with all the electrons."}, "notes": ["A Bader charge is not an oxidation state: in a salt it's usually smaller, and in an alloy it also counts how the atoms share the space.", "Our own script averages the atoms' charges, and gives any maximum of the density on a bond between two like atoms of a non-metal or metalloid to those atoms.", "Electrons between the atoms, as in an electride, count as an atom's unless the density has a maximum there.", "The values leave out spin–orbit coupling."], "structure": {"cell": {"a": 7.746, "b": 13.919, "c": 5.934}, "sites": [["Cs", "8j", 0.1524, 0.3456, 0], ["Os", "4a", 0, 0, 0.25], ["P", "8j", 0.1592, 0.087, 0]], "relaxed_in": "r²SCAN+rVV10", "starting_structure": "a guess, made by putting other elements into another crystal's structure, and relaxing or resizing it with learned potentials"}, "values": {"mean_charges_e": {"Cs": 0.72, "Os": -0.12, "P": -0.66}, "mean_basin_volumes_Å3": {"Cs": 38.4, "Os": 21.1, "P": 30.9}}, "ground_state": {"method": "r²SCAN+rVV10", "program": "our DFT code", "energy_above_hull_meV_per_atom": 64, "magnetic_order": "none"}, "run_times": {"this_property": ["Our DFT code, r²SCAN+rVV10 single point with Bader charges (10 atoms, 300 k-points): 15 s on 16 vCPUs (Intel Xeon)."]}}